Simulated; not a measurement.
{"material": "I4₁md NbAs(001) on R-3m CaGa₂As₂(11-20)", "family": "metals on semiconductors and insulators", "design": {"substrate": "CaGa2As2", "film": "NbAs", "fit": 1}, "method": "One abrupt interface between two stoichiometric slabs in vacuum, at 0 K, with the film strained to the substrate. The bulk runs that line the slabs up are on that build too, but HSE06's edges are from an earlier one, and keep the places that they have there against the middle of r²SCAN+rVV10's gap. Indices are on the axes of each space group's standard setting. Each crystal was relaxed beforehand in r²SCAN+rVV10 in VASP. The learned potential PET-MAD ranked its faces and endings, and with D3 chose the arrangement, and but for magnetic metals and some other magnets set the film's thinning and inner displacements and each slab's far face, which DFT holds as they are. On earlier builds of our DFT code (PAW, 480 eV, dipole correction), r²SCAN+rVV10 first relaxed up to 6 Å on each side of the interface, and the same atoms of each slab alone, for up to three pairs of endings. The reported pair is the one that then had the highest work of separation less the cost of its two cuts, which is the potential's less what the bare slabs gain in DFT. The (001) of NbAs is cut with its metal outermost. Wherever its bare slab's outer plane isn't yet wholly of As, the method starts that slab again with its outer bilayer slid and turned over, so that each Nb lies over an atom of As in the next bilayer, and each As over one of Nb. The film is then joined to the substrate again. PET-MAD, with D3, tries 48 placings of the two relaxed slabs as rigid bodies, and r²SCAN+rVV10 relaxes the best. That cell ends within 0.05 J/m² of the first, so the first is reported. In the reported joined cell, NbAs's outer plane is still wholly of Nb. The other bare slab is the search's own, and may not be its lowest. Band edges are those of the unstrained bulk crystals in HSE06, plus any spin–orbit shift, lined up by the atoms' potentials in each slab's middle, and followed to the interface along any field there. The spin–orbit shifts of CaGa₂As₂ are HSE06's own, on that build. They're how far the whole zone's edges move, against the mean potential, when the coupling is turned on.", "check_against_measurements": {"summary": "The barriers were compared with published measurements on 249 pairs, whatever face was measured and with a pair's two barriers related by its measured gap, and were 0.45 eV off for electrons and 0.53 for holes (root mean square), with the largest misses on wide gaps. Their differences between two substrates under one metal beat predicting none, though for electrons only narrowly without the gaps of over 5 eV, but those between two metals on one substrate didn't: they were 0.44 eV off against 0.38, though 70% of those measured at 0.2 eV or more had the right sign. The works were compared with those of 62 pairs, mostly from liquid drops on ceramics or glass and then raised by 28% (the median by which the solid metals' calculated surface energies exceed their liquids' measured surface tensions), and were 0.76 J/m² too high on average, most of all on nitrides, SiC and diamond, and their differences were worse than predicting none (1.04 against 0.54 J/m²). The dipole is unchecked. Where two metals' barriers were calculated to differ by 0.65 eV or more, the measured difference was typically a third of that, so a ranking of metals is the calculation's, and may not hold in real contacts. The 25 electron barriers that were calculated at 0.6 eV or less, with 1.5 eV or more for holes, were 0.5 eV too low on average. About a fifth of the library was added after this comparison: most of its magnets, ordered alloys and semimetals, every crystal of over 24 atoms, and those with Pr, Nd or a noble gas. Eleven electron barriers with those metals, seven of them Cr's, were then 0.77 eV off, or 0.43 without Cr on BN, which was 2.2 eV too low. Three more were stopped unfinished.", "properties": {"electron barrier": {"bar": "missed, with an error in a change of substrate of 0.63 eV, against a bar of 0.40 and 1.31 for predicting no change", "least_change_taken_as_resolved": "0.65 eV"}, "hole barrier": {"bar": "missed, with an error in a change of substrate of 0.80 eV, against a bar of 0.40 and 1.71 for predicting no change", "least_change_taken_as_resolved": "0.8 eV"}}, "failed": {"a barrier's change between two metals on one substrate": "an error of 0.44 eV, against a bar of 0.40 and 0.38 for predicting no change", "work of separation": "an error in a change of 1.04 J/m², against a bar of 0.45 and 0.54 for predicting no change"}}, "known_limit": "Against measurements of liquid metals on crystals with a gap, this method's works of separation did worse than predicting no change. They are those of ideal, clean faces, and can be many times the measured ones, above all on diamond, SiC and nitrides. Our DFT code often warns that a k-mesh, which is shifted off Γ, lacks the crystal's symmetry. For 107 bulk crystals with that warning, the HSE06 gaps were within 0.1 eV of VASP's. Its effect on the slabs is untested.", "warnings": ["Nothing tests how far the two crystals would react in time, or whether this interface could be grown. Other faces, endings or oxygen contents can give very different values."], "caution": "Some of these results are doubtful; see the notes after them.", "substrate": {"formula": "CaGa2As2", "space_group": "R-3m", "lattice_lengths_A": [3.976, 3.976, 24.89], "face": "(11-20)", "cells_in_the_ending": 1, "outer_planes_before_relaxing": "CaGa₂As₂, CaGa₂As₂ at 2.0 Å", "on_the_relaxed_bare_face": "each element's outermost atom lies at a depth of 0.0 Å for As, 0.2 Å for Ca and 0.4 Å for Ga", "hse06_gap_eV": 0.4, "r2scan_rvv10_gap_without_spin_orbit_coupling_eV": 0.19, "spin_orbit_coupling_included": true, "bare_ionisation_energy_eV": 3.32, "bare_electron_affinity_eV": 2.92}, "film": {"formula": "NbAs", "space_group": "I4_1md", "lattice_lengths_A": [3.454, 3.454, 11.718], "face": "(001)", "cells_in_the_ending": 1, "outer_planes_before_relaxing": "Nb, As at 1.0 Å, Nb at 2.9 Å", "on_the_relaxed_bare_face": "each element's outermost atom lies at a depth of 0.0 Å for As and 1.1 Å for Nb", "note": "The lattice lengths are the unstrained crystal's, and the bare levels the strained film's.", "bare_work_function_eV": 4.46}, "fit": "10 cells of NbAs(001) on 2 of CaGa₂As₂(11-20), with [110] along [2-201], in 114.3 Å² and 200 atoms; the film is strained by −0.1% and −4.1% in the plane and +2.4% along its normal", "values": {"electron_barrier_eV": null, "hole_barrier_eV": null, "work_of_separation_J_per_m2": 0.67, "shortest_distance_across_A": null, "interface_dipole_eV": null}, "standard_errors": {"electron_barrier_eV": null, "hole_barrier_eV": null, "interface_dipole_eV": null}, "definitions": {"electron_barrier_eV": "The substrate's conduction edge less the Fermi level.", "hole_barrier_eV": "The Fermi level less the substrate's valence edge.", "work_of_separation_J_per_m2": "The energy to part the interface into two relaxed slabs, with the film still strained.", "shortest_distance_across_A": "The shortest distance between an atom of the substrate and one of the film.", "interface_dipole_eV": "How far joining raises the film's levels against the substrate's, from where a common vacuum level puts them.", "standard_errors": "Rough allowances for tied endings, a field in a slab, charge in r²SCAN's bands or a semimetal's gap on the k-mesh. They aren't statistical, and leave out the method's own error."}, "search": ["the learned potential PET-MAD, with D3's dispersion, relaxed 32 placings, and has a work of separation of 2.72 J/m² for this one, against its own bare slabs", "CaGa₂As₂ ends, before relaxing and in one cell of its face, in CaGa₂As₂, CaGa₂As₂ at 2.0 Å", "NbAs ends, before relaxing and in one cell of its face, in Nb, As at 1.0 Å, Nb at 2.9 Å"], "other_endings": [], "bonding": null, "structure": {"cell_A": [[-4.591, 8.297, 0.0], [-9.182, -8.297, 0.0], [0.0, 0.0, 48.0]], "symbols": "Ca Ga Ga As As Ca Ga Ga As As Ca Ga Ga As As Ca Ga Ga As As Ca Ga Ga As As Ca Ga Ga As As Ca Ga Ga As As Ca Ga Ga As As Ca Ga Ga As As Ca Ga Ga As As Ca Ga Ga As As Ca Ga Ga As As Ca Ga Ga As As Ca Ga Ga As As Ca Ga Ga As As Ca Ga Ga As As Ca Ga Ga As As Ca Ga Ga As As Ca Ga Ga As As Ca Ga Ga As As Ca Ga Ga As As Ca Ga Ga As As Ca Ga Ga As As Ca Ga Ga As As As Nb As Nb As Nb As Nb As Nb As Nb As Nb As Nb As Nb As Nb As Nb As Nb As Nb As Nb As Nb As Nb As Nb As Nb As Nb As Nb As Nb As Nb As Nb As Nb As Nb As Nb As Nb As Nb As Nb As Nb As Nb As Nb As Nb As Nb As Nb As Nb As Nb As Nb As Nb As Nb", "substrate_atoms": 120, "positions_from_the_learned_potential_A": [[-10.33, 0.0, 7.15], [-7.66, -3.0, 7.4], [-6.11, 2.98, 7.41], [-1.24, 1.87, 6.94], [-12.54, -1.86, 6.93], [-0.0, -0.0, 8.94], [-11.54, -2.93, 8.96], [-2.23, 2.93, 8.97], [-4.58, 1.91, 9.04], [-9.19, -1.91, 9.02], [-10.33, -0.01, 11.04], [-8.0, -2.92, 11.04], [-5.78, 2.93, 11.05], [-1.17, 1.9, 11.03], [-12.61, -1.91, 11.03], [-13.77, -0.0, 13.01], [-11.48, -2.94, 13.01], [-2.3, 2.94, 13.01], [-4.59, 1.92, 13.01], [-9.18, -1.92, 13.01], [-10.33, -0.0, 15.0], [-8.03, -2.94, 15.0], [-5.74, 2.94, 15.0], [-1.15, 1.92, 15.0], [-12.63, -1.92, 15.0], [-13.77, -0.0, 16.99], [-11.48, -2.94, 16.99], [-2.3, 2.94, 16.99], [-4.59, 1.92, 16.99], [-9.18, -1.92, 16.99], [-10.33, -0.0, 18.97], [-8.03, -2.94, 18.97], [-5.74, 2.94, 18.97], [-1.15, 1.92, 18.97], [-12.63, -1.92, 18.97], [-13.77, -0.0, 20.96], [-11.48, -2.94, 20.96], [-2.3, 2.94, 20.96], [-4.59, 1.92, 20.96], [-9.18, -1.92, 20.96], [-10.33, -0.0, 22.95], [-8.03, -2.94, 22.95], [-5.74, 2.94, 22.95], [-1.15, 1.92, 22.95], [-12.63, -1.92, 22.95], [-4.57, 8.25, 24.98], [-11.52, -2.9, 24.99], [-2.32, 2.98, 24.89], [-4.59, 1.94, 24.95], [-9.2, -1.92, 24.95], [-10.27, -0.23, 27.25], [-7.95, -3.0, 26.84], [-5.84, 2.94, 26.93], [-1.16, 2.02, 26.86], [-12.6, -1.98, 27.07], [-7.0, 0.0, 28.6], [-12.01, -2.93, 29.49], [-2.42, 2.49, 29.01], [-4.84, 1.92, 28.99], [-8.63, -2.24, 29.05], [-3.45, 0.0, 7.15], [-5.36, 5.3, 7.4], [-8.41, -5.32, 7.41], [-8.13, 1.87, 6.94], [-5.65, -1.86, 6.93], [-6.89, -0.0, 8.94], [-4.65, -2.93, 8.96], [-9.12, 2.93, 8.97], [-11.47, 1.91, 9.04], [-2.3, -1.91, 9.02], [-3.44, -0.01, 11.04], [-5.7, 5.38, 11.04], [-8.07, -5.37, 11.05], [-8.05, 1.9, 11.03], [-5.72, -1.91, 11.03], [-6.89, -0.0, 13.01], [-4.59, -2.94, 13.01], [-9.18, 2.94, 13.01], [-11.48, 1.92, 13.01], [-2.3, -1.92, 13.01], [-3.44, -0.0, 15.0], [-5.74, 5.36, 15.0], [-8.03, -5.36, 15.0], [-8.03, 1.92, 15.0], [-5.74, -1.92, 15.0], [-6.89, -0.0, 16.99], [-4.59, -2.94, 16.99], [-9.18, 2.94, 16.99], [-11.48, 1.92, 16.99], [-2.3, -1.92, 16.99], [-3.44, -0.0, 18.97], [-5.74, 5.36, 18.97], [-8.03, -5.36, 18.97], [-8.03, 1.92, 18.97], [-5.74, -1.92, 18.97], [-6.89, -0.0, 20.96], [-4.59, -2.94, 20.96], [-9.18, 2.94, 20.96], [-11.48, 1.92, 20.96], [-2.3, -1.92, 20.96], [-3.44, -0.0, 22.95], [-5.74, 5.36, 22.95], [-8.03, -5.36, 22.95], [-8.03, 1.92, 22.95], [-5.74, -1.92, 22.95], [-6.9, 0.04, 24.87], [-4.51, -2.95, 24.85], [-9.25, 2.94, 24.86], [-11.47, 1.85, 24.93], [-2.26, -1.9, 24.95], [-3.47, 0.04, 27.04], [-5.73, 5.39, 27.03], [-7.92, -5.41, 26.95], [-8.11, 1.97, 26.78], [-5.71, -1.93, 26.72], [-9.17, -8.01, 28.84], [-4.93, -2.57, 28.93], [-8.84, 3.01, 28.91], [-11.21, 1.97, 28.96], [-2.43, -1.93, 28.99], [-5.2, 2.22, 41.07], [-3.13, 3.46, 40.1], [-4.74, 3.88, 38.08], [-3.59, 1.81, 37.06], [-3.14, 3.46, 35.13], [-5.21, 2.23, 34.06], [-6.85, 2.69, 32.03], [-5.59, 0.64, 31.22], [-8.41, 3.05, 41.07], [-6.35, 4.29, 40.1], [-7.95, 4.71, 38.08], [-6.81, 2.64, 37.06], [-6.37, 4.29, 35.11], [-8.43, 3.07, 34.06], [-5.48, -4.71, 32.08], [-8.98, 1.49, 31.13], [-2.9, -1.93, 41.07], [-0.84, -0.69, 40.1], [-2.44, -0.27, 38.08], [-5.89, 5.96, 37.06], [-0.86, -0.69, 35.12], [-2.91, -1.93, 34.09], [-4.51, -1.51, 32.08], [-8.0, 4.74, 30.95], [-6.12, -1.1, 41.07], [-4.05, 0.14, 40.1], [-5.66, 0.56, 38.08], [-4.51, -1.51, 37.06], [-4.06, 0.15, 35.1], [-6.12, -1.07, 34.07], [-7.75, -0.58, 32.06], [-6.64, -2.61, 31.02], [-9.33, -0.27, 41.07], [-7.26, 0.97, 40.1], [-8.87, 1.39, 38.08], [-7.72, -0.68, 37.06], [-7.27, 1.0, 35.1], [-9.33, -0.26, 34.12], [-10.94, 0.15, 32.15], [-9.9, -1.97, 31.18], [-12.55, 0.56, 41.07], [-10.48, 1.8, 40.1], [-7.49, -6.07, 38.08], [-10.94, 0.15, 37.06], [-10.47, 1.81, 35.11], [-12.55, 0.54, 34.13], [-9.58, -7.46, 32.13], [-12.95, -1.27, 31.39], [-7.04, -4.42, 41.07], [-4.97, -3.17, 40.1], [-6.58, -2.75, 38.08], [-5.43, -4.83, 37.06], [-4.97, -3.15, 35.11], [-7.02, -4.39, 34.13], [-8.59, -3.9, 32.16], [-7.57, -6.07, 31.3], [-10.25, -3.59, 41.07], [-8.18, -2.34, 40.1], [-9.79, -1.92, 38.08], [-8.64, -4.0, 37.06], [-8.17, -2.32, 35.12], [-10.22, -3.59, 34.18], [-11.87, -3.35, 32.27], [-10.59, -5.29, 31.3], [-4.28, 5.54, 41.07], [-11.4, -1.51, 40.1], [-13.0, -1.1, 38.08], [-11.86, -3.17, 37.06], [-11.39, -1.52, 35.12], [-4.3, 5.53, 34.14], [-5.92, 5.83, 32.1], [-4.65, 3.8, 31.0], [-1.99, 1.39, 41.07], [-9.1, -5.66, 40.1], [-10.71, -5.24, 38.08], [-9.56, -7.32, 37.06], [-9.08, -5.67, 35.12], [-1.97, 1.4, 34.13], [-3.52, 1.79, 32.14], [-2.43, -0.34, 31.08]], "relaxed_positions_A": [[-10.33, 0.0, 7.15], [-7.66, -3.0, 7.4], [-6.11, 2.98, 7.41], [-1.24, 1.87, 6.94], [-12.54, -1.86, 6.93], [-0.0, -0.0, 8.94], [-11.54, -2.93, 8.96], [-2.23, 2.93, 8.97], [-4.58, 1.91, 9.04], [-9.19, -1.91, 9.02], [-10.33, -0.01, 11.04], [-8.0, -2.92, 11.04], [-5.78, 2.93, 11.05], [-1.17, 1.9, 11.03], [-12.61, -1.91, 11.03], [-13.77, 0.0, 13.01], [-11.48, -2.94, 13.01], [-2.3, 2.94, 13.01], [-4.59, 1.92, 13.01], [-9.18, -1.92, 13.01], [-10.33, 0.0, 15.0], [-8.03, -2.94, 15.0], [-5.74, 2.94, 15.0], [-1.15, 1.92, 15.0], [-12.63, -1.92, 15.0], [-13.77, 0.0, 16.99], [-11.48, -2.94, 16.99], [-2.3, 2.94, 16.99], [-4.59, 1.92, 16.99], [-9.18, -1.92, 16.99], [-10.33, 0.0, 18.97], [-8.03, -2.94, 18.97], [-5.74, 2.94, 18.97], [-1.15, 1.92, 18.97], [-12.63, -1.92, 18.97], [-13.77, 0.0, 20.96], [-11.48, -2.94, 20.96], [-2.3, 2.94, 20.96], [-4.59, 1.92, 20.96], [-9.18, -1.92, 20.96], [-10.33, 0.0, 22.95], [-8.03, -2.94, 22.95], [-5.74, 2.94, 22.95], [-1.15, 1.92, 22.95], [-12.63, -1.92, 22.95], [-4.55, 8.23, 24.97], [-11.48, -2.88, 24.98], [-2.32, 3.0, 24.85], [-4.55, 1.89, 24.95], [-9.2, -1.87, 24.93], [-10.25, 0.0, 27.2], [-8.05, -2.89, 26.87], [-5.72, 2.94, 26.88], [-1.18, 1.98, 26.81], [-12.49, -1.96, 27.08], [-6.87, 0.0, 28.56], [-11.78, -2.98, 29.42], [-2.41, 2.44, 28.96], [-4.83, 1.95, 29.05], [-8.72, -2.0, 29.08], [-3.45, 0.0, 7.15], [-5.36, 5.3, 7.4], [-8.41, -5.32, 7.41], [-8.13, 1.87, 6.94], [-5.65, -1.86, 6.93], [-6.89, -0.0, 8.94], [-4.65, -2.93, 8.96], [-9.12, 2.93, 8.97], [-11.47, 1.91, 9.04], [-2.3, -1.91, 9.02], [-3.44, -0.01, 11.04], [-5.7, 5.38, 11.04], [-8.07, -5.37, 11.05], [-8.05, 1.9, 11.03], [-5.72, -1.91, 11.03], [-6.89, 0.0, 13.01], [-4.59, -2.94, 13.01], [-9.18, 2.94, 13.01], [-11.48, 1.92, 13.01], [-2.3, -1.92, 13.01], [-3.44, 0.0, 15.0], [-5.74, 5.36, 15.0], [-8.03, -5.36, 15.0], [-8.03, 1.92, 15.0], [-5.74, -1.92, 15.0], [-6.89, 0.0, 16.99], [-4.59, -2.94, 16.99], [-9.18, 2.94, 16.99], [-11.48, 1.92, 16.99], [-2.3, -1.92, 16.99], [-3.44, 0.0, 18.97], [-5.74, 5.36, 18.97], [-8.03, -5.36, 18.97], [-8.03, 1.92, 18.97], [-5.74, -1.92, 18.97], [-6.89, 0.0, 20.96], [-4.59, -2.94, 20.96], [-9.18, 2.94, 20.96], [-11.48, 1.92, 20.96], [-2.3, -1.92, 20.96], [-3.44, 0.0, 22.95], [-5.74, 5.36, 22.95], [-8.03, -5.36, 22.95], [-8.03, 1.92, 22.95], [-5.74, -1.92, 22.95], [-6.87, -0.01, 24.87], [-4.53, -2.95, 24.86], [-9.22, 2.95, 24.87], [-11.48, 1.88, 24.95], [-2.26, -1.92, 24.99], [-3.39, -0.06, 27.09], [-5.61, 5.39, 27.02], [-8.0, -5.32, 26.88], [-8.0, 1.97, 26.76], [-5.68, -2.0, 26.81], [-9.09, -7.82, 28.82], [-5.31, -3.18, 28.92], [-8.53, 2.92, 28.97], [-11.17, 2.44, 28.98], [-1.61, -2.18, 29.4], [-5.37, 2.27, 41.14], [-3.31, 3.52, 40.17], [-4.91, 3.94, 38.15], [-3.77, 1.87, 37.13], [-3.3, 3.51, 35.18], [-5.37, 2.3, 34.1], [-7.0, 2.82, 32.11], [-5.84, 0.74, 31.33], [-8.59, 3.1, 41.14], [-6.52, 4.35, 40.17], [-8.13, 4.77, 38.15], [-6.98, 2.7, 37.13], [-6.54, 4.35, 35.18], [-8.6, 3.14, 34.12], [-5.61, -4.7, 32.1], [-9.06, 1.5, 31.15], [-3.08, -1.87, 41.14], [-1.01, -0.63, 40.17], [-2.62, -0.21, 38.15], [-6.06, 6.01, 37.13], [-1.03, -0.62, 35.18], [-3.12, -1.86, 34.17], [-4.69, -1.44, 32.08], [-8.09, 4.84, 31.02], [-6.29, -1.04, 41.14], [-4.22, 0.2, 40.17], [-5.83, 0.62, 38.15], [-4.68, -1.45, 37.13], [-4.24, 0.23, 35.15], [-6.29, -1.03, 34.11], [-7.92, -0.58, 32.1], [-6.81, -2.63, 31.06], [-9.51, -0.21, 41.14], [-7.44, 1.03, 40.17], [-9.05, 1.45, 38.15], [-7.9, -0.62, 37.13], [-7.44, 1.05, 35.14], [-9.51, -0.22, 34.15], [-11.14, 0.18, 32.13], [-10.08, -1.95, 31.23], [-12.72, 0.61, 41.14], [-10.65, 1.86, 40.17], [-7.67, -6.02, 38.15], [-11.11, 0.21, 37.13], [-10.64, 1.86, 35.16], [-12.72, 0.6, 34.15], [-9.74, -7.38, 32.12], [-13.19, -1.24, 31.3], [-7.21, -4.36, 41.14], [-5.14, -3.12, 40.17], [-6.75, -2.7, 38.15], [-5.6, -4.77, 37.13], [-5.16, -3.1, 35.16], [-7.19, -4.36, 34.17], [-8.76, -3.88, 32.21], [-7.73, -6.0, 31.27], [-10.42, -3.53, 41.14], [-8.36, -2.29, 40.17], [-9.96, -1.87, 38.15], [-8.82, -3.94, 37.13], [-8.33, -2.27, 35.17], [-10.4, -3.53, 34.21], [-12.07, -3.26, 32.28], [-10.74, -5.18, 31.26], [-4.46, 5.59, 41.14], [-11.57, -1.46, 40.17], [-13.18, -1.04, 38.15], [-12.03, -3.11, 37.13], [-11.56, -1.46, 35.18], [-4.47, 5.6, 34.21], [-6.12, 5.97, 32.26], [-4.91, 3.99, 31.02], [-2.16, 1.44, 41.14], [-9.27, -5.61, 40.17], [-10.88, -5.19, 38.15], [-9.74, -7.26, 37.13], [-9.26, -5.62, 35.17], [-2.15, 1.45, 34.14], [-3.69, 1.93, 32.11], [-2.61, -0.24, 31.1]], "largest_force_eV_per_A": 0.066}, "notes_on_the_results": {"warnings": ["The Fermi level has reached r²SCAN's own valence band, whose carriers hold it back, so the barriers are less sure. The edges are read just behind the relaxed atoms.", "The crystals have begun to react or mix, and the values include that. These atoms have lost at least half of their shortest bonds to their own crystal, and are bonded to the other: 1 As of CaGa₂As₂ (from Ga to Nb).", "Alone, the slab of NbAs has rearranged, moving an atom of Nb by 2.1 Å. Its bare levels are that slab's, and the work is measured against it.", "The new slab is one more start, and not a search of the face's reconstructions, and the second joined cell is one more placing. A lower joined cell would have a higher work, and could have another line-up and dipole. The comparison with measurements had each search's own bare slabs and joined cell, so it doesn't test a work that is found this way.", "The two joined cells are within 0.15 J/m² of each other, so either may form.", "The comparison with measurements had no search of the whole zone, and took every spin–orbit shift from r²SCAN, so it doesn't test how the edges of CaGa₂As₂ are found here."], "why_null": "Values of electron_barrier_eV, hole_barrier_eV, shortest_distance_across_A, interface_dipole_eV and bonding that aren't known to be sound are left out."}, "run_times": ["structure search with the learned potential PET-MAD and D3 (200 atoms): 409 s on 16 vCPUs (AMD EPYC).", "r²SCAN+rVV10 potentials and edges of a bulk crystal in our DFT code (5 atoms): 6 s on 16 vCPUs (AMD EPYC).", "HSE06 band edges of a bulk crystal in our DFT code (5 atoms): 18 s on 16 vCPUs (AMD EPYC).", "r²SCAN+rVV10 relaxation of a slab in our DFT code, 3 runs (80 to 200 atoms): 89 to 1,439 s each on 16 vCPUs (AMD EPYC).", "r²SCAN+rVV10 single point of a slab in our DFT code (200 atoms): 487 s on 60 vCPUs (Intel Xeon).", "r²SCAN+rVV10 single point of a slab in our DFT code, 2 runs (80 to 120 atoms): 66 to 333 s each on 16 vCPUs (AMD EPYC).", "r²SCAN+rVV10 single point of a slab in our DFT code, 2 runs (200 atoms): 261 to 272 s each on 32 vCPUs (AMD EPYC).", "r²SCAN+rVV10 single point of a slab in our DFT code (120 atoms): 126 s on 16 vCPUs (AMD EPYC).", "r²SCAN+rVV10 single point of a slab in our DFT code, 2 runs (80 atoms): 51 to 461 s each on 8 vCPUs (AMD EPYC, Intel Xeon).", "potentials and band edges of a bulk crystal in our DFT code, in r²SCAN+rVV10 (5 atoms): 3 s on 16 vCPUs (AMD EPYC).", "r²SCAN+rVV10 relaxation of a slab in our DFT code (80 atoms): 153 s on 8 vCPUs (AMD EPYC).", "search of a film's placings with the learned potential PET-MAD and D3 (200 atoms): 93 s on 16 vCPUs (Intel Xeon).", "r²SCAN+rVV10 relaxation of a slab in our DFT code (200 atoms): 674 s on 16 vCPUs (AMD EPYC).", "HSE06 band edges of CaGa₂As₂, at listed points and over the zone, in our DFT code (5 atoms): 14 s on 16 vCPUs (AMD EPYC).", "HSE06 band edges of CaGa₂As₂ over the zone, without and with spin–orbit coupling, each started from r²SCAN, in our DFT code (5 atoms): 133 s on 16 vCPUs (Intel Xeon)."]}